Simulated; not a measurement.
{"property": "segregation of a dopant, solute or vacancy to a planar fault", "host": "GaN", "host_structure": "wurtzite", "fault": "extrinsic stacking fault on (0 0 0 1)", "guest": "B on a site of Ga, neutral", "series": ["Guests on sites of Ga at the extrinsic stacking fault on (0 0 0 1) in wurtzite GaN"], "definition": "A segregation energy is that of the cell with the guest at a site, less that with it at the reference, 13.9 Å from the fault's middle. A negative one means that the fault binds the guest. The record is for this charge alone, which needn't be the stable one.", "method": "r²SCAN, with plane waves and PAW, in a fixed periodic cell of 264 sites, in which the faults lie 29 Å apart and the guest 11.0 Å from its images. The learned potential PET-MAD, which knows no charge, relaxed 24 starts, with the guest or its neighbours pushed off each site. r²SCAN relaxed every atom, from each ideal site, shaken and without symmetry. The plane waves faded out smoothly about a cutoff of 510 eV, with Gaussian smearing of 0.01 eV, and energies are taken to zero width. The k-mesh was 2×2×1, shifted off Γ. The DFT code's search for lower electronic states ran on each final structure, and included magnetic ones. HSE06 and PBEsol repeated the main sites as single points on r²SCAN's structures, at 480 and 480 eV. The structures were scaled by 1.000 for PBEsol, which brings the pure host to that functional's own volume. There is no spin–orbit coupling, and no vibration or temperature. Neighbours are listed out to 2.37 Å, or to 1.22 times the nearest one's distance if that is more.", "known_errors": "No segregation energy has been checked against a measurement. Wider or longer cells moved ten guests' energies by 0.003 eV (3%) on average, and at most by 0.019. A search with about three times the starts, and harder shakes, changed one of 32 cases drawn at random by over 0.01 eV: an interstitial H, by 0.08. None of those guests had a lone pair.", "segregation_energy_on_the_site_nearest_the_fault's_middle_eV": {"r2SCAN": -0.013, "HSE06": -0.002, "PBEsol": -0.016}, "agreement": "A method is within 0.01 of zero, so the sign is unsure. They span 0.014, or 135% of their mean size.", "lowest_site_near_the_fault": {"height_ang": -3.57, "segregation_energy_eV": {"r2SCAN": -0.019, "HSE06": -0.012, "PBEsol": -0.023}}, "sites": [{"height_ang": -0.98, "segregation_energy_eV": {"r2SCAN": -0.013, "HSE06": -0.002, "PBEsol": -0.016}, "r2SCAN": {"without_the_guest": {"stacking": "cubic", "neighbours_ang": "3 N at 1.947, 1 N at 1.953", "bader_charge_e": 1.66}, "neighbours_ang": "4 N at 1.668", "move_off_the_site_ang": 0.01, "bader_charge_e": 2.19, "gap_on_a_mesh_that_misses_the_band_edges_eV": 2.92}}, {"height_ang": 1.62, "segregation_energy_eV": {"r2SCAN": -0.009, "HSE06": 0.002, "PBEsol": -0.012}, "r2SCAN": {"without_the_guest": {"stacking": "cubic", "neighbours_ang": "3 N at 1.947, 1 N at 1.953", "bader_charge_e": 1.66}, "neighbours_ang": "4 N at 1.668", "move_off_the_site_ang": 0.01, "bader_charge_e": 2.19, "gap_on_a_mesh_that_misses_the_band_edges_eV": 2.91}}, {"height_ang": -3.57, "segregation_energy_eV": {"r2SCAN": -0.019, "HSE06": -0.012, "PBEsol": -0.023}, "r2SCAN": {"without_the_guest": {"stacking": "cubic", "neighbours_ang": "3 N at 1.946, 1 N at 1.954", "bader_charge_e": 1.66}, "neighbours_ang": "4 N at 1.667", "move_off_the_site_ang": 0.01, "bader_charge_e": 2.19, "gap_on_a_mesh_that_misses_the_band_edges_eV": 2.92}}, {"height_ang": 4.21, "segregation_energy_eV": {"r2SCAN": 0.001}, "r2SCAN": {"without_the_guest": {"stacking": "hexagonal", "neighbours_ang": "4 N at 1.949", "bader_charge_e": 1.66}, "neighbours_ang": "4 N at 1.669", "move_off_the_site_ang": 0.01, "bader_charge_e": 2.19, "gap_on_a_mesh_that_misses_the_band_edges_eV": 2.9}}, {"height_ang": 11.99, "segregation_energy_eV": {"r2SCAN": 0.0}, "r2SCAN": {"without_the_guest": {"stacking": "hexagonal", "neighbours_ang": "4 N at 1.948", "bader_charge_e": 1.67}, "neighbours_ang": "4 N at 1.668", "move_off_the_site_ang": 0.01, "bader_charge_e": 2.19, "gap_on_a_mesh_that_misses_the_band_edges_eV": 2.88}}, {"height_ang": -13.94, "role": "the reference", "stands_at_eV": 0.0, "r2SCAN": {"without_the_guest": {"stacking": "hexagonal", "neighbours_ang": "4 N at 1.948", "bader_charge_e": 1.67}, "neighbours_ang": "4 N at 1.668", "move_off_the_site_ang": 0.01, "bader_charge_e": 2.19, "gap_on_a_mesh_that_misses_the_band_edges_eV": 2.88}}], "change_in_the_fault's_energy_for_each_percent_of_those_sites_mJ_per_m2": {"about": "It's an estimate for dilute guests spread at random, with no segregation. One part sums the energies on the 4 atomic planes of Ga nearest the fault, and is uncertain by about 0.4, from the reference alone. The other is from the fault's own stress, as each per cent changes the lattice by −0.191%, taken as alike along all axes.", "r2SCAN": -1.8, "its_parts": {"from_the_sites": -0.7, "from_the_lattice": -1.1}}, "relaxation_volume_at_the_reference_from_the_cell's_pressure_r2SCAN_ang3": -13.1, "clean_fault_r2SCAN": {"energy_mJ_per_m2": 78.7, "expansion_along_the_normal_ang": 0.013, "volume_for_each_site_ang3": 11.38}, "perfect_crystal_r2SCAN": {"space_group": "P6_3mc (186)", "unstrained_cell_to_which_the_indices_refer": {"a_ang": 3.184, "b_ang": 3.184, "c_ang": 5.184, "alpha": 90.0, "beta": 90.0, "gamma": 120.0}, "bulk_modulus_at_fixed_shape_and_sites_GPa": 197, "unstrained_gap_eV": 2.37}, "structures_r2SCAN": {"about": "The atoms are those nearest the guest, in Å from it, with z along the fault's normal.", "cell_ang": [[9.551, -5.514, 0.0], [0.0, 11.029, 0.0], [0.0, 0.0, 28.526]], "at_a_height_of_-0.98_ang": ["B 0.000 0.000 0.000", "N 0.000 0.000 1.665", "N -1.364 -0.787 -0.552", "N 0.000 1.575 -0.552", "N 1.364 -0.787 -0.552", "Ga 1.559 0.900 2.513", "Ga 0.000 -1.800 2.513", "Ga -1.559 0.900 2.513", "Ga -1.544 -0.892 -2.535", "Ga 0.000 1.784 -2.535", "Ga 1.545 -0.892 -2.535", "Ga 1.564 2.688 -0.001", "Ga 3.110 0.010 -0.001", "Ga -1.546 -2.698 -0.001", "Ga 1.546 -2.698 -0.001", "Ga -3.110 0.010 -0.001", "Ga -1.564 2.688 -0.001"], "at_the_reference": ["B 0.000 0.000 0.000", "N 0.000 0.000 1.668", "N -1.362 -0.786 -0.555", "N 1.362 -0.786 -0.555", "N 0.000 1.573 -0.555", "Ga -1.559 -0.900 2.511", "Ga 1.559 -0.900 2.511", "Ga 0.000 1.800 2.511", "Ga -1.544 -0.891 -2.538", "Ga 1.544 -0.891 -2.538", "Ga 0.000 1.783 -2.538", "Ga 1.570 2.686 -0.001", "Ga 3.111 0.017 -0.001", "Ga -1.541 -2.702 -0.001", "Ga 1.541 -2.702 -0.001", "Ga -3.111 0.017 -0.001", "Ga -1.570 2.686 -0.001", "N 0.000 0.000 -3.267"]}, "run_times": ["r²SCAN relaxation of the perfect crystal, in the DFT code (4 atoms): 12 s on 8 vCPUs (AMD EPYC).", "r²SCAN relaxation of a fault, with single points of it and of the perfect crystal, in the DFT code (22 atoms): 70 s on 16 vCPUs (AMD EPYC).", "a search of a guest's sites and forms on the learned potential PET-MAD (264 atoms): 136 s on 16 vCPUs (AMD EPYC).", "r²SCAN runs of the wide cell without a guest, in the DFT code, 2 runs (264 atoms): 56 to 280 s each on 16 vCPUs (AMD EPYC, Intel Xeon).", "r²SCAN relaxation and single point of a guest at one site, in the DFT code, 6 runs (264 atoms): 414 to 1,059 s each on 16 vCPUs (AMD EPYC, Intel Xeon).", "HSE06 single points on r²SCAN's structures, in the DFT code (264 atoms): 7,200 s on 32 vCPUs (AMD EPYC 9755).", "PBEsol search for the perfect crystal's volume, in the DFT code (4 atoms): 4 s on 8 vCPUs (AMD EPYC).", "PBEsol single points on r²SCAN's structures, in the DFT code, 4 runs (264 atoms): 247 to 316 s each on 16 vCPUs (AMD EPYC, Intel Xeon, Intel Xeon 6975P-C)."]}